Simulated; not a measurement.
{"formula": "Ba2Ni7P4", "space_group": "Pmn2_1", "property": "Bader charges", "method": {"name": "r²SCAN, with Bader's analysis of the density", "program": "our DFT code", "known_error": "In our tests on over 100 crystals, our DFT code's and VASP's mean charges of an element differed by 0.01 e in the median, and by about 0.3 e at most, in perchlorates, where our DFT code's match a calculation with all the electrons."}, "notes": ["Sites are numbered by element in the order of the structure's list, and are given only where an element's atoms differ by 0.05 e or more.", "A Bader charge is not an oxidation state: in a salt it's usually smaller, and in an alloy it also counts how the atoms share the space.", "Our own script averages the atoms' charges, and gives any maximum of the density on a bond between two like atoms of a non-metal or metalloid to those atoms.", "Electrons between the atoms, as in an electride, count as an atom's unless the density has a maximum there."], "values": {"mean_charges_e": {"Ba": 1.22, "Ni": 0.04, "P": -0.69}, "charges_of_unlike_sites_e": {"Ni1": -0.01, "Ni2": 0.02, "Ni3": 0.12, "Ni4": 0.11, "Ni5": 0.05, "Ni6": 0.13, "Ni7": -0.11, "P1": -0.68, "P2": -0.6, "P3": -0.87, "P4": -0.61}, "mean_basin_volumes_Å3": {"Ba": 23.7, "Ni": 12.5, "P": 17.0}}, "structure": {"cell": {"a": 3.724, "b": 9.411, "c": 11.57}, "sites": [["Ba", "2a", 0, 0.0833, 0], ["Ba", "2a", 0, 0.395, 0.1756], ["Ni", "2a", 0, 0.1021, 0.6917], ["Ni", "2a", 0, 0.1798, 0.4119], ["Ni", "2a", 0, 0.4183, 0.4889], ["Ni", "2a", 0, 0.4317, 0.8649], ["Ni", "2a", 0, 0.7455, 0.0738], ["Ni", "2a", 0, 0.7504, 0.2829], ["Ni", "2a", 0, 0.8715, 0.7828], ["P", "2a", 0, 0.0011, 0.2755], ["P", "2a", 0, 0.3303, 0.6762], ["P", "2a", 0, 0.6471, 0.4519], ["P", "2a", 0, 0.6792, 0.8946]], "relaxed_in": "r²SCAN", "starting_structure": "a guess, made by putting other elements into another crystal's structure, and relaxing or resizing it with learned potentials"}, "ground_state": {"method": "r²SCAN", "program": "our DFT code", "energy_above_hull_meV_per_atom": 64, "magnetic_order": "none"}, "run_times": {"this_property": ["Our DFT code, r²SCAN single point with Bader charges (26 atoms, 216 k-points): 2.8 min on 16 vCPUs (Intel Xeon)."]}}